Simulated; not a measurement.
{"formula": "FrAuNpSe3", "space_group": "Cmcm", "property": "a calculation that gave no result", "of": {"calculation": "an absorption spectrum", "settings": {"gap": "HSE06", "wavelength": 589, "thickness": 500}}, "method": {"name": "an absorption spectrum, for the crystal as relaxed in r²SCAN+rVV10", "program": "dft"}, "notes": ["The remaining notes are on the crystal's structure and ground state.", "Nearly all the compounds of Fr from which the hull is built are copies of like elements' compounds, so a missing competing phase is likelier than usual.", "A partly filled 5f shell has several states in r²SCAN, and a calculation can end in one that is up to 0.1 eV per atom above the lowest, with another gap and another ranking of the magnetic orders.", "The ground state's moments on neptunium are the spins alone, without the orbital moments that spin–orbit coupling brings. The real moments on neptunium, and their order, may be quite different, or they may vanish.", "With moments on an open 5f shell, the gap in r²SCAN+rVV10 was typically one to two thirds of HSE06's in our tests, both without spin–orbit coupling, which may narrow them.", "r²SCAN+rVV10 can choose the wrong magnetic order, or give one to a crystal that really has none."], "caution": "The crystal's structure or ground state is in some doubt; see the notes after the results.", "structure": {"cell": {"a": 4.203, "b": 16.094, "c": 10.723}, "sites": [["Fr", "4c", 0, 0.2534, 0.25], ["Au", "4c", 0, 0.5427, 0.25], ["Np", "4a", 0, 0, 0], ["Se", "4c", 0, 0.9407, 0.25], ["Se", "8f", 0, 0.3816, 0.5405]], "relaxed_in": "r²SCAN+rVV10", "starting_structure": "a guess, made by putting other elements into another crystal's structure, with its cell estimated from like compounds, by learned potentials and a fit to DFT's volumes"}, "ground_state": {"method": "r²SCAN+rVV10", "program": "dft", "energy_above_hull_meV_per_atom": 0, "magnetic_order": "ferromagnetic", "kind_of_order_is_decided_in_this_method": false}, "notes_on_the_results": {"notes": ["The electrons settled in another state when the spectrum was calculated.", "The remaining notes are on the crystal's structure and ground state.", "The magnetic order is undecided, since the states that were compared may fill their orbitals differently."]}, "run_times": {"this_calculation": ["r²SCAN+rVV10 single point with independent-particle optics (12 atoms, 120 k-points, 1 k-point for the optics, 44 empty bands, spin-polarised): 8.7 min on 16 vCPUs (Intel Xeon)."]}}